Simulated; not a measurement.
{"property": "how strain changes a point defect's energies", "host": "zinc-blende BN", "formula": "BN", "defect": "a vacancy of B", "symbol": "v_B", "method": "Plane-wave PAW DFT, in a supercell of 256 sites with one k-point away from Γ, Gaussian smearing of 0.01 eV and no symmetry, at 0 K and without vibrations, dispersion or spin–orbit coupling. Each charge starts from its own lowest site, structure and spin, which a search of many sites, rebonded shapes and random moves had found in r²SCAN and HSE06, without strain and with an older build. HSE06 relaxed the atoms to 0.005 eV/Å without strain, and to 0.01 at each strain of the series. DD-r²SCAN and r²SCAN each moved the atoms again, without strain. Each method has its own lattice and elastic constants, and its cutoff's middle is 510 eV in HSE06, 570 eV in DD-r²SCAN and 570 eV in r²SCAN. DD-r²SCAN is a dielectric-dependent global hybrid on r²SCAN, whose 22.4% of exact exchange is the inverse of r²SCAN's optical permittivity. G₀W₀ gives only the slope of the host's gap, on r²SCAN's orbitals and lattice and among 6×6×6 k-points. Each relaxed cell was searched for lower electronic states, with an open shell's net spin held. A strained one starts from the unstrained structure and magnetic order, so another form may come lower under strain. Dipoles come from the stress less the perfect supercell's, averaged over the defect's own symmetry. Charged formation energies have Kumagai and Oba's correction, with r²SCAN's static permittivity and its slope in the strain. Their dipoles take the band edge's own slope, in place of the program's estimated offset.", "known_error": "Against measurements, and as a share of their mean size, HSE06 missed the volumes of 12 dopants in Si, Ge, GaAs and diamond by 20% on average, the pressure shifts of 16 levels in Si, Ge, GaAs and InP by 19%, and the traceless dipoles of 6 defects in Si and diamond by 26%, with every clear sign right. Most of those levels' shifts are largely the band's own. No other host was checked, and so no oxide or nitride.", "definitions": "Strain and stress are positive in tension. The conventional cell's a lies along x and its b in the plane of x and y, and tensors are listed as xx, yy, zz, yz, xz and xy. The elastic dipole is minus the formation energy's slope in the strain, with the atoms' chemical potentials fixed. The relaxation volume is that energy's slope in the pressure, where 1 Å³ is 6.24 meV/GPa. It's the crystal's change of volume at a fixed number of sites. An atom's listed neighbours are only its nearest, and may leave out bonds that are over about a tenth longer. So these volumes and the series leave out the new site that a vacancy's atom may take elsewhere, which its formation volume and enthalpy would include. A charged defect's values depend on where its electrons go, and have the Fermi level tied to the valence band's top unless they name the conduction band. Where a strain splits either edge, dipoles and slopes take its mean, while the series takes the highest valence state and the lowest conduction one. Under biaxial strain the crystal is a film on the named plane with a free face, and under uniaxial stress a bar along the named direction with free sides, both by linear elasticity. Slopes are for the printed orientation under each equivalent plane or direction. The series takes at each sign the one that lowers the energy most, as if the defect could turn. Each charge is oriented and turned by itself, so the difference of two charges' printed slopes needn't be a level's.", "notes": ["By the search it can also take the charge -3 and +1, at which it wasn't strained."], "host_crystal": {"space_group": "F-43m", "a_b_c_Å": {"HSE06": [3.596, 3.596, 3.596], "DD-r²SCAN": [3.592, 3.592, 3.592], "r²SCAN": [3.61, 3.61, 3.61]}, "volume_per_atom_Å3": {"HSE06": 5.81, "DD-r²SCAN": 5.79, "r²SCAN": 5.88}, "bulk_modulus_GPa": {"HSE06": 404, "DD-r²SCAN": 411, "r²SCAN": 390}, "elastic_constants_in_HSE06_GPa": {"C11": 841, "C12": 186, "C44": 482}, "band_gap_eV": {"HSE06": 5.8, "DD-r²SCAN": 6.7, "r²SCAN": 5.0}, "gap_under_pressure_meV_per_GPa": {"HSE06": 3.3, "DD-r²SCAN": 3.8, "r²SCAN": 3.3, "G₀W₀": 5.0}, "dipole_to_add_per_unit_charge_for_the_conduction_band_in_HSE06_eV": [1.3, 1.3, 1.3, 0.0, 0.0, 0.0]}, "states": [{"charge": 0, "net_spin_μB": 3, "structure_in_HSE06": {"point_group_within_0.04_Å": "-43m", "in_words": "A site of B, which in the perfect crystal has 4 neighbours at a mean 1.56 Å, is empty, with 4 N at 1.69 Å from its middle. The largest moments, in μB, are 0.53 on N, 0.53 on N, 0.53 on N and 0.53 on N.", "nearest_atoms_Å": ["N 0.97 0.97 -0.97", "N 0.97 -0.97 0.97", "N -0.97 0.97 0.97", "N -0.97 -0.97 -0.97"]}, "elastic_dipole_eV": {"HSE06": [3.4, 3.4, 3.4, 0.0, 0.0, 0.0], "DD-r²SCAN": [3.3, 3.3, 3.3, 0.0, 0.0, 0.0], "r²SCAN": [3.3, 3.3, 3.3, 0.0, 0.0, 0.0]}, "relaxation_volume_Å3": {"HSE06": 1.3, "DD-r²SCAN": 1.3, "r²SCAN": 1.4}, "slopes_of_the_formation_energy": {"meV_per_%_of_biaxial_strain": {"(0 0 1), (0 1 0), (1 0 0)": {"HSE06": -53, "DD-r²SCAN": -52, "r²SCAN": -52}}, "meV_per_%_of_strain_under_uniaxial_stress": {"[1 1 0], [1 -1 0], [1 0 -1], [0 1 1], [0 1 -1], [1 0 1]": {"HSE06": -27, "DD-r²SCAN": -26, "r²SCAN": -26}}}}, {"charge": -1, "net_spin_μB": 2, "structure_in_HSE06": {"point_group_within_0.04_Å": "mm2", "in_words": "A site of B, which in the perfect crystal has 4 neighbours at a mean 1.56 Å, is empty, with 4 N at 1.67 to 1.71 Å from its middle. The largest moments, in μB, are 0.57 on N, 0.57 on N, 0.15 on N and 0.14 on N.", "nearest_atoms_Å": ["N 0.97 -0.94 0.97", "N -0.97 -0.94 -0.97", "N 0.98 0.98 -0.98", "N -0.98 0.98 0.98"]}, "elastic_dipole_eV": {"HSE06": [5.4, 1.8, 5.4, 0.0, 4.2, 0.0], "DD-r²SCAN": [5.7, 1.9, 5.7, 0.0, 4.3, 0.0], "r²SCAN": [5.1, 1.8, 5.1, 0.0, 4.1, 0.0]}, "relaxation_volume_Å3": {"HSE06": 1.7, "DD-r²SCAN": 1.7, "r²SCAN": 1.7}, "relaxation_volume_with_the_Fermi_level_at_the_conduction_band_Å3": {"HSE06": 1.1, "DD-r²SCAN": 1.1, "r²SCAN": 1.1}, "slopes_of_the_formation_energy": {"meV_per_%_of_biaxial_strain": {"(0 0 1), (1 0 0)": {"HSE06": -48, "DD-r²SCAN": -51, "r²SCAN": -48}, "(0 1 0)": {"HSE06": -101, "DD-r²SCAN": -107, "r²SCAN": -95}}, "meV_per_%_of_strain_under_uniaxial_stress": {"[1 1 0], [1 -1 0], [0 1 1], [0 1 -1]": {"HSE06": -24, "DD-r²SCAN": -26, "r²SCAN": -24}, "[1 0 -1]": {"HSE06": -10, "DD-r²SCAN": -12, "r²SCAN": -7}, "[1 0 1]": {"HSE06": -92, "DD-r²SCAN": -96, "r²SCAN": -89}}}}, {"charge": -2, "net_spin_μB": 1, "structure_in_HSE06": {"point_group_within_0.04_Å": "3m", "in_words": "A site of B, which in the perfect crystal has 4 neighbours at a mean 1.56 Å, is empty, with 4 N at 1.68 to 1.71 Å from its middle. The largest moments, in μB, are 0.58 on N.", "nearest_atoms_Å": ["N 0.99 -0.96 0.96", "N -0.96 0.99 0.96", "N -0.96 -0.96 -0.99", "N 0.99 0.99 -0.99"]}, "elastic_dipole_eV": {"HSE06": [6.4, 6.4, 6.4, 3.1, 3.1, -3.1], "DD-r²SCAN": [6.7, 6.7, 6.7, 3.1, 3.1, -3.1], "r²SCAN": [6.1, 6.1, 6.1, 3.0, 3.0, -3.0]}, "relaxation_volume_Å3": {"HSE06": 2.6, "DD-r²SCAN": 2.6, "r²SCAN": 2.5}, "relaxation_volume_with_the_Fermi_level_at_the_conduction_band_Å3": {"HSE06": 1.5, "DD-r²SCAN": 1.4, "r²SCAN": 1.4}, "slopes_of_the_formation_energy": {"meV_per_%_of_biaxial_strain": {"(0 0 1), (0 1 0), (1 0 0)": {"HSE06": -100, "DD-r²SCAN": -105, "r²SCAN": -97}}, "meV_per_%_of_strain_under_uniaxial_stress": {"[1 1 0], [1 0 -1], [0 1 -1]": {"HSE06": -20, "DD-r²SCAN": -22, "r²SCAN": -19}, "[1 -1 0], [0 1 1], [1 0 1]": {"HSE06": -81, "DD-r²SCAN": -84, "r²SCAN": -78}}}}], "levels": [{"transition": "(0/-1)", "above_the_valence_band_eV": {"HSE06": 2.27, "DD-r²SCAN": 2.68, "r²SCAN": 1.69}, "growth_of_its_distance_from_the_valence_band_meV_per_GPa": {"HSE06": 2, "DD-r²SCAN": 3, "r²SCAN": 2}, "growth_of_its_distance_from_the_conduction_band_meV_per_GPa": {"HSE06": 1, "DD-r²SCAN": 1, "r²SCAN": 1}}, {"transition": "(-1/-2)", "above_the_valence_band_eV": {"HSE06": 2.87, "DD-r²SCAN": 3.26, "r²SCAN": 2.35}, "growth_of_its_distance_from_the_valence_band_meV_per_GPa": {"HSE06": 5, "DD-r²SCAN": 5, "r²SCAN": 5}, "growth_of_its_distance_from_the_conduction_band_meV_per_GPa": {"HSE06": -2, "DD-r²SCAN": -2, "r²SCAN": -2}}], "agreement_of_the_methods": "Each of the defect's volumes and slopes has 3 methods. Of the 16 that aren't close to zero, they agree on every sign, and their range is a median 6% of the largest size. They agree on the order of the charges' volumes.", "series_in_HSE06": {"hydrostatic_pressure": {"volume_change_%": [-1.5, 0.0, 1.5], "pressure_GPa": [6.24, 0.0, -5.89], "band_gap_eV": [5.824, 5.805, 5.784], "charge_0": {"change_in_formation_energy_meV": [46, 0, -56], "mean_distance_from_an_empty_site_of_B_to_its_neighbours_Å": [1.671, 1.688, 1.707]}, "charge_-1": {"change_in_formation_energy_meV": [58, 0, -69], "mean_distance_from_an_empty_site_of_B_to_its_neighbours_Å": [1.669, 1.686, 1.704]}, "charge_-2": {"change_in_formation_energy_meV": [93, 0, -104], "mean_distance_from_an_empty_site_of_B_to_its_neighbours_Å": [1.673, 1.689, 1.706]}, "(0/-1)_above_the_valence_band_eV": [2.284, 2.272, 2.259], "(-1/-2)_above_the_valence_band_eV": [2.908, 2.874, 2.839]}, "biaxial_strain_on_(0 0 1)_unless_another_is_named": {"strain_%": [-2.0, -1.0, 0.0, 1.0, 2.0], "stress_GPa": [-20.32, -9.8, 0.0, 9.12, 17.6], "volume_change_per_unit_strain": 1.56, "band_gap_eV": [5.566, 5.687, 5.805, 5.522, 5.257], "rise_of_the_valence_top_beyond_its_mean_slope_meV": [110, 52, 0, 95, 186], "what_spin–orbit_coupling_would_add_to_that_rise_meV": [-1, -1, 0, -8, -7], "charge_0": {"change_in_formation_energy_meV": [49, 39, 0, -66, -158], "mean_distance_from_an_empty_site_of_B_to_its_neighbours_Å": [1.652, 1.67, 1.688, 1.707, 1.726]}, "charge_-1": {"plane": ["(0 0 1)", "(0 0 1)", null, "(0 1 0)", "(0 1 0)"], "change_in_formation_energy_meV": [-128, -29, 0, -208, -431], "mean_distance_from_an_empty_site_of_B_to_its_neighbours_Å": [1.644, 1.667, 1.686, 1.704, 1.721]}, "charge_-2": {"change_in_formation_energy_meV": [-107, -22, 0, -309, -639], "mean_distance_from_an_empty_site_of_B_to_its_neighbours_Å": [1.651, 1.671, 1.689, 1.706, 1.723]}, "(0/-1)_above_the_valence_band_eV": [2.095, 2.204, 2.272, 2.131, 1.999], "(-1/-2)_above_the_valence_band_eV": [2.895, 2.88, 2.874, 2.772, 2.666]}, "uniaxial_stress_along_[1 1 0]_unless_another_is_named": {"strain_%": [-1.0, 0.0, 1.0], "stress_GPa": [-9.84, 0.0, 9.25], "volume_change_per_unit_strain": 0.79, "band_gap_eV": [5.718, 5.805, 5.655], "rise_of_the_valence_top_beyond_its_mean_slope_meV": [53, 0, 47], "what_spin–orbit_coupling_would_add_to_that_rise_meV": [-7, 0, -7], "charge_0": {"change_in_formation_energy_meV": [19, 0, -34], "mean_distance_from_an_empty_site_of_B_to_its_neighbours_Å": [1.679, 1.688, 1.698]}, "charge_-1": {"direction": ["[1 0 -1]", null, "[1 0 1]"], "change_in_formation_energy_meV": [-52, 0, -143], "mean_distance_from_an_empty_site_of_B_to_its_neighbours_Å": [1.676, 1.686, 1.694]}, "charge_-2": {"direction": ["[1 1 0]", null, "[1 -1 0]"], "change_in_formation_energy_meV": [-102, 0, -182], "mean_distance_from_an_empty_site_of_B_to_its_neighbours_Å": [1.679, 1.689, 1.697]}, "(0/-1)_above_the_valence_band_eV": [2.201, 2.272, 2.162], "(-1/-2)_above_the_valence_band_eV": [2.824, 2.874, 2.836]}}, "run_times": ["HSE06 relaxation and search for lower states of the perfect supercell, in the DFT code (256 atoms): 29 s on one H200.", "HSE06 relaxation and search for lower states, in the DFT code, 3 runs (255 atoms): 29 to 57 s each on one H200.", "HSE06 relaxations and searches for lower states under strain of the perfect supercell, in the DFT code, 2 runs (256 atoms): 44 to 54 s each on one H100.", "HSE06 relaxations and searches for lower states under strain of the perfect supercell, in the DFT code, 5 runs (256 atoms): 42 to 103 s each on one H200.", "HSE06 relaxations and searches for lower states under strain, in the DFT code, 2 runs (255 atoms): 172 to 223 s each on one H200.", "HSE06 relaxations and searches for lower states under strain, in the DFT code (255 atoms): 233 s on one H100.", "DD-r²SCAN relaxation and search for lower states of the perfect supercell, in the DFT code (256 atoms): 29 s on one H200.", "DD-r²SCAN relaxation and search for lower states, in the DFT code, 2 runs (255 atoms): 35 to 36 s each on one H200.", "DD-r²SCAN relaxation and search for lower states, in the DFT code (255 atoms): 43 s on one H100.", "r²SCAN relaxation and search for lower states of the perfect supercell, in the DFT code (256 atoms): 100 s on 8 vCPUs (AMD EPYC).", "r²SCAN relaxation and search for lower states, in the DFT code, 3 runs (255 atoms): 370 to 428 s each on 8 vCPUs (AMD EPYC)."]}